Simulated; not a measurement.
{"reaction": "HfH2F2 + SiH4 → HfH3F + SiH3F", "what": "Exchange of ligands in the gas: F on Hf changes places with H on the Si of SiH4.", "about": "One reaction of two uncharged molecules in the gas. The first is a precursor for atomic layer or chemical vapour deposition, a fragment of one or the product of its earlier exchanges, and the other a co-reactant, etchant, by-product or radical that it may meet. Such reactions run where doses overlap, and are only analogues of those on a surface. The reaction was listed by rule, so the same pair may react faster in another way, and its molecules may never have been made. Each is taken as a monomer, though some, such as BH3 and many of Al's, dimerise. Formulas show which atoms are joined, and no multiple bonds.", "method": {"program": "PySCF 2.15.1, in Gaussian basis sets with density fitting. Elements beyond Kr have scalar-relativistic core potentials, and lighter ones no relativity.", "search": "The learned potential OrbMol-v2 searched each molecule's shapes, conformers and spins. It sought the path from random guesses with the bonds half made, and by drawing the free molecules together, and followed each saddle down on both sides. Isomers of one complex are taken to interconvert freely.", "structures": "The lowest few forms of each molecule and the lowest path's saddles were relaxed in ωB97X-D3(BJ), in def2-TZVP with def2-SVP on C and H. So were that path's intermediates, and the reactants' complex and the deepest one where the potential binds them by over 34 kJ/mol, in one whole spin. That functional also gave the harmonic vibrations (by finite differences), the dipoles, the Mayer bond orders and the Hirshfeld charges, whose free atoms are spherical, spin-restricted Hartree–Fock ones.", "energies": "Single points on those structures in def2-TZVPD, with no counterpoise correction. ωB97M-V is the main method, and each molecule has the spin that is lowest in it. Open shells are unrestricted, and so is a singlet saddle, pair's complex or molecule with a partly filled d shell, where ωB97X-D3(BJ) finds that lower. Those states were tested for stability only in that functional, from which the others start. The d⁰ molecules of Cr, Ru and Os were tested too, unless a doubt says otherwise, but are taken as open shells only where all four functionals prefer that by 8 kJ/mol or more, since exact exchange favours it. Other singlet molecules are restricted and untested. r²SCAN has no exact exchange, and usually puts barriers too low. Spin–orbit coupling is left out, but for the levels of free O, OH and halogen atoms, which are from separate first-order PBE0 runs in our DFT code.", "CCSD(T)": "On restricted Hartree–Fock orbitals with a frozen core, in def2-TZVPP, plus MP2's change on going to def2-QZVPP. It isn't extrapolated to a complete basis. Transition metals' outer s and p shells, and the d shells of Ga to Br and In to I, are correlated in these valence bases with no counterpoise correction, which overbinds their saddles and complexes (by up to 26 kJ/mol, or 39%, in a few tests in MP2).", "thermal_terms": "Ideal gases at 1 bar, of rigid rotors with unscaled harmonic vibrations, each in one conformer. The entropy of modes under about 100 cm⁻¹ is damped by Grimme's formula. All the methods share these terms.", "rates": "Transition-state theory from the free reactants over each saddle, with Eckart's tunnelling. That is in series with their meeting, as hard spheres 5 Å across, and with the products' parting, by detailed balance with such a meeting (or for a single product, with its falling apart at kT/h). They're forward rates, in the limit of high pressure, with any complex in a steady state. An error of 10 kJ/mol changes one eightfold at 300 °C. The shared entropies' error can be tenfold too, and isn't in the spread."}, "known_errors": ["Against measurements on small molecules, ωB97M-V missed three of our five marks. Its reaction enthalpies are off by 7 kJ/mol on average (8%) in 27 cases with no transition metal, which passed, and by 20 (24%) in 14 with one, which missed. Its 16 rates of abstraction are off threefold on average, which passed. Its 12 other rates are off twentyfold, and their changes between like cases by 106%, which missed. The worst are its only two of transition metals: Ti(NMe2)4 with NH3 is ten million times too slow, for no known reason, and Fe(CO)4 with H2, which changes spin, 20,000 times too fast. Its 20 activation energies are off by 7 kJ/mol (42%), which missed. In that order CCSD(T), which lacks that Ti case, is off by 6%, 16%, elevenfold, eightfold and 21%. Four more cases have no calculated rate. Nearly all the rates are of silanes and germanes, and none is of Mo, W, Ru, Rh or Ir, nor of an exchange between centres, a silylation, an addition to an oxo or a transfer of O.", "In 47 random cases with a rate, most of them small, a separate search from other random starts gave one over ten times higher in 1 (2%), by 300,000 times, and over ten times lower in 2.", "DFT refines only the potential's lowest saddle for a stage, unless that fails. "], "molecules": {"HfH2F2": {"spin": "singlet", "reacting_bonds": ["Hf–F 1.89 Å, order 1.01"], "charges_e": ["Hf +0.87"], "dipole_D": 0.32, "symmetry_number": 2}, "SiH4": {"spin": "singlet", "reacting_bonds": ["Si–H 1.48 Å, order 0.96"], "charges_e": ["Si +0.29"], "dipole_D": 0.0, "symmetry_number": 12}, "HfH3F": {"spin": "singlet", "reacting_bonds": ["Hf–H 1.85 Å, order 0.96"], "charges_e": ["Hf +0.81"], "dipole_D": 0.53, "symmetry_number": 3}, "SiH3F": {"spin": "singlet", "reacting_bonds": ["Si–F 1.61 Å, order 1.06"], "charges_e": ["Si +0.43"], "dipole_D": 1.32, "symmetry_number": 3}}, "reaction_enthalpy_at_298_K_kJ_mol": {"ωB97M-V": 117.7, "PW6B95-D3(BJ)": 120.0, "PBE0-D3(BJ)": 122.5, "r²SCAN-D4": 126.0, "CCSD(T)": 120.2, "range": "8.3 kJ/mol, 7% of their mean size", "signs": "agree"}, "of_which_zero_point_kJ_mol": -0.9, "reaction_entropy_at_298_K_J_mol_K": 7.6, "ωB97M-V_reaction_free_energy_at_1_bar_kJ_mol": {"100 °C": 114.8, "200 °C": 114.1, "300 °C": 113.3, "400 °C": 112.5}, "paths": [{"whole_spin": "singlet", "tries": 192, "path": "The lowest found. A lower one may exist.", "stages": [{"saddle_between": "the reactants' complex and the products' complex, by descents in DFT", "imaginary_mode_cm-1": "200i", "enthalpy_over_the_free_reactants_at_298_K_kJ_mol": {"ωB97M-V": 99.8, "PW6B95-D3(BJ)": 91.4, "PBE0-D3(BJ)": 95.3, "r²SCAN-D4": 94.1, "CCSD(T)": 101.4, "range": "10.0 kJ/mol, 10% of their mean size", "signs": "agree"}, "of_which_zero_point_kJ_mol": 9.8, "entropy_at_298_K_J_mol_K": -145.6, "parting": ["Hf–F 2.18 Å, order 0.37", "Si–H 1.70 Å, order 0.50"], "forming": ["Hf–H 1.97 Å, order 0.44", "Si–F 1.79 Å, order 0.66"], "other_bonds_between_the_two": ["Hf–Si 2.79 Å, order 0.29"], "charge_on_the_first_reactants_atoms_e": -0.06, "structure_Å": "Hf 0.00 0.00 0.00; F -1.29 -0.67 -1.64; F 0.31 0.90 1.64; H 1.18 0.84 -1.15; H 0.60 -1.70 0.38; Si -2.63 -0.81 -0.46; H -3.87 -0.09 -0.04; H -3.15 -1.93 -1.28; H -1.84 -1.45 0.66; H -1.86 0.64 -0.01"}], "lowest_complexes_found": [{"what": "the products' complex", "enthalpy_over_the_free_reactants_at_298_K_kJ_mol": {"ωB97M-V": 72.5, "PW6B95-D3(BJ)": 75.3, "PBE0-D3(BJ)": 79.0, "r²SCAN-D4": 78.7, "range": "6.5 kJ/mol, 9% of their mean size", "signs": "agree"}, "entropy_at_298_K_J_mol_K": -123.7, "parting": ["Hf–F 2.31 Å, order 0.22", "Si–H 2.62 Å, order 0.07"], "forming": ["Hf–H 1.88 Å, order 0.88", "Si–F 1.66 Å, order 0.83"], "charge_on_the_first_reactants_atoms_e": -0.08}]}], "rates": {"°C": [100, 200, 300, 400], "log10_rate_constant_cm3_per_molecule_and_s": {"ωB97M-V": [-28.0, -24.9, -22.9, -21.4], "PW6B95-D3(BJ)": [-26.9, -24.0, -22.1, -20.7], "PBE0-D3(BJ)": [-27.4, -24.4, -22.5, -21.1], "r²SCAN-D4": [-27.3, -24.3, -22.3, -21.0], "CCSD(T)": [-28.2, -25.1, -23.0, -21.5], "range": [1.3, 1.1, 0.9, 0.8]}, "ωB97M-V_log10_chance_per_collision": [-18.6, -15.6, -13.6, -12.1], "ωB97M-V_limited_at_300_°C_by": "a saddle", "ωB97M-V_tunnelling_factor_at_the_highest_saddle": [1.0, 1.0, 1.0, 1.0]}, "run_times": ["search over shapes, conformers and spins, with the learned potential OrbMol-v2, 4 runs (5 atoms): 13 to 17 s each on 4 vCPUs (AMD EPYC, Intel Xeon).", "ωB97X-D3(BJ) relaxations and vibrations, and single points in four functionals, in PySCF, 4 runs (5 atoms): 24 to 121 s each on 4 vCPUs (AMD EPYC, Intel Xeon).", "search for a reaction's path, with the learned potential OrbMol-v2, 2 runs (10 atoms): 147 to 410 s each on 16 vCPUs (AMD EPYC).", "ωB97X-D3(BJ) saddle search and vibrations, and single points in four functionals, in PySCF (10 atoms): 851 s on 8 vCPUs (AMD EPYC).", "ωB97X-D3(BJ) relaxation of a complex, its vibrations, and single points in four functionals, in PySCF (10 atoms): 287 s on 8 vCPUs (AMD EPYC).", "CCSD(T) in a triple-zeta basis, and MP2 in that and a quadruple-zeta one, in PySCF (10 atoms): 486 s on 8 vCPUs (AMD EPYC).", "CCSD(T) in a triple-zeta basis, and MP2 in that and a quadruple-zeta one, in PySCF, 4 runs (5 atoms): 18 to 110 s each on 4 vCPUs (AMD EPYC, Intel Xeon)."]}